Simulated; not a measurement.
{"formula": "Fr3BeH5", "space_group": "I4/mcm", "property": "relaxed structure and formation energy", "method": {"name": "r²SCAN", "program": "dft", "known_error": "On compounds other than oxides and halides in our tests, it missed measured formation enthalpies by 0.06 eV per atom and volumes by 1.6% on average."}, "notes": ["A learned potential took the relaxation's first steps, and DFT finished it. No distortion of lower symmetry was looked for, except any that an order of spins or orbitals brings, so the crystal may be unstable against one.", "The values with spin–orbit coupling rest on a further run, with no atom moved. All the others leave it out.", "The hull is built from a list of measured and predicted phases of these elements, in the same method. Most of those were relaxed by a learned potential and then loosely by DFT, which in a few left the potential's cell as it was.", "The formation energy leaves out zero-point energy, which matters with so much hydrogen.", "A label such as Fr1 counts that element's sites, in the structure's order.", "The formation energy is relative to bcc Fr (a calculated form, as the solid has never been made), hcp Be and H₂ molecules.", "Our list of phases has no other structure of this formula, so none was compared.", "Nearly all the compounds of Fr from which the hull is built are copies of like elements' compounds, so a missing competing phase is likelier than usual.", "Francium has no stable isotope, so this crystal is radioactive.", "The gap in r²SCAN is typically 20 to 30% too narrow, by our tests."], "values": {"formation_energy_eV_per_atom": -0.29, "energy_above_hull_meV_per_atom": 10, "band_gap_eV": 2.88, "gap_is_direct": false, "least_direct_gap_eV": 2.95, "density_g_per_cm3": 5.47, "volume_Å3_per_atom": 23.05, "magnetic_order": "none", "formation_energy_with_spin_orbit_eV_per_atom": -0.292, "band_gap_with_spin_orbit_eV": 2.86, "least_direct_gap_with_spin_orbit_eV": 2.93, "dimensions_of_bonding": 3, "is_polar": false, "nearest_neighbours_Å": {"Be–H": 1.48, "Fr–H": 3.01}, "neighbours": {"Fr1": "10 H (2 at 3.01 and 8 at 3.51 Å)", "Fr2": "8 H (2 at 3.06, 4 at 3.22 and 2 at 3.37 Å)", "Be": "4 H at 1.48 Å [BeH₄ tetrahedron]", "H1": "6 Fr (2 at 3.01 and 4 at 3.06 Å)", "H2": "1 Be at 1.48 Å and 5 Fr (2 at 3.22, 1 at 3.37 and 2 at 3.51 Å)"}, "shortest_distances_of_other_pairs_Å": {"Fr–Be": 3.66}, "lowest_mixture_of_other_formulas": [{"formula": "Fr2BeH4", "space_group": "Pnma", "share_of_atoms": 0.778, "formation_energy_eV_per_atom": -0.332, "structure_is_by_analogy": true}, {"formula": "FrH", "space_group": "Fm-3m", "share_of_atoms": 0.222, "formation_energy_eV_per_atom": -0.188, "structure_is_by_analogy": true}], "energy_above_that_mixture_meV_per_atom": 10}, "structure": {"cell": {"a": 8.297, "c": 12.052}, "sites": [["Fr", "4a", 0, 0, 0.25], ["Fr", "8h", 0.1764, 0.6764, 0], ["Be", "4b", 0, 0.5, 0.25], ["H", "4c", 0, 0, 0], ["H", "16l", 0.1028, 0.6028, 0.3212]], "relaxed_in": "r²SCAN", "before_relaxation": {"source": "a guess, made by putting other elements into another crystal's structure, with its cell estimated from like compounds, by learned potentials and a fit to DFT's volumes", "space_group": "I4/mcm", "cell": {"a": 8.25, "c": 12.138}, "sites": [["Fr", "4a", 0, 0, 0.25], ["Fr", "8h", 0.1732, 0.6732, 0], ["Be", "4b", 0, 0.5, 0.25], ["H", "4c", 0, 0, 0], ["H", "16l", 0.1056, 0.6056, 0.3216]]}}, "notes_on_the_results": {"notes": ["The relaxed crystal is itself among the listed phases, one built by analogy with a form of Cs₃MgH₅.", "No moments survive from a start with parallel spins.", "The band gap is indirect, from Γ to a point near k = (0.13, 0.13, 0). At their nearest, the two edges' k-points lie 0.14 Å⁻¹ apart. The least direct gap lies at Γ. Here k is in the reciprocal axes of the conventional cell."]}, "run_times": {"relaxation_and_ground_state": ["The learned potential PET-MAD, first guess at the structure, which DFT may not use (18 atoms): 22 s on 4 vCPUs (AMD EPYC).", "r²SCAN single point, 3 runs (18 atoms): from 15 s (16 k-points) to 61 s (3×3×3 k-mesh, spin-polarised) on 4 vCPUs (Intel Xeon), summing to 1.7 min.", "r²SCAN relaxation (18 atoms, 3×3×3 k-mesh, 5 steps): 59 s on 4 vCPUs (Intel Xeon).", "r²SCAN single point with band energies (18 atoms, 3×3×3 k-mesh, bands at 37 k-points): 14 s on 16 vCPUs (Intel Xeon).", "r²SCAN single point with band energies (18 atoms, 3×3×3 k-mesh, bands at 10 k-points): 19 s on 4 vCPUs (Intel Xeon).", "r²SCAN+SOC single point with band energies (18 atoms, 16 k-points, bands at 9 k-points): 54 s on 16 vCPUs (Intel Xeon).", "Together these used 32 vCPU-minutes."]}}